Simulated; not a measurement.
{"formula": "Rb3GdSi2O7", "space_group": "P6_3/mmc", "property": "magnetic ordering temperature, exchange couplings and magnons", "method": {"name": "r²SCAN fit to collinear orders' energies, with a classical Monte Carlo", "program": "The DFT code and UppASD 6.0.2", "known_error": "Our tests had too few crystals with such spins to give its error."}, "notes": ["These values belong to the calculated collinear order, which may well not be the real one, and another order would have others.", "The couplings are from the energies of collinear orders, with the relaxed crystal held. 10 runs were made, in cells of up to 52 atoms. The k-meshes have 12 to 32 points.", "The remaining notes are on the crystal's structure and ground state.", "The gap in r²SCAN is typically 20 to 30% too narrow, by our tests.", "r²SCAN can choose the wrong magnetic order, or give one to a crystal that really has none."], "caution": "The crystal's structure or ground state is in some doubt; see the notes after the results.", "values": {"curie_temperature_K": null}, "structure": {"cell": {"a": 5.908, "c": 14.205}, "sites": [["Rb", "2b", 0, 0, 0.25], ["Rb", "4f", "1/3", "2/3", 0.596], ["Gd", "2a", 0, 0, 0], ["Si", "4f", "1/3", "2/3", 0.1327], ["O", "2c", "1/3", "2/3", 0.25], ["O", "12k", 0.1826, 0.3652, 0.0962]], "relaxed_in": "r²SCAN", "starting_structure": "a guess, made by putting other elements into another crystal's structure, and relaxing or resizing it with learned potentials"}, "ground_state": {"method": "r²SCAN", "program": "dft", "energy_above_hull_meV_per_atom": 0, "magnetic_order": "ferromagnetic", "kind_of_order_is_decided_in_this_method": false}, "notes_on_the_results": {"notes": ["They are fitted to E = −Σ J e·e over pairs of unit vectors, so a positive J favours parallel spins. There are 3 couplings, out to 9.2 Å, which take in those of longer bonds. The fit misses the energies by 0.00 meV per spin, where those energies span 0.04 meV per spin. The spins are Gd 7.0 μB, by the orders' net moments.", "No coupling reaches 0.01 meV, so its spins are as good as free, and there are no values.", "The remaining notes are on the crystal's structure and ground state.", "The magnetic order is undecided, since the lowest states are too close to rank with confidence."]}, "run_times": {"this_property": ["r²SCAN single point, 2 runs (26 atoms, 32 k-points, spin-polarised): 32 to 34 s each on 4 vCPUs (Intel Xeon).", "r²SCAN single point, 8 runs (52 atoms, spin-polarised): from 13 s (12 k-points) to 33 s (15 k-points) on 16 vCPUs, summing to 3.2 min.", "Together these used 56 vCPU-minutes."]}}